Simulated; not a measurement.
{"film": "amorphous InGaZnO₄ of low density (5.24 g/cm³)", "defect": "one H in an oxygen vacancy", "series": "Single H atoms in oxygen vacancies in amorphous InGaZnO₄ of low density (5.24 g/cm³), from site to site", "method": "Plane-wave PAW DFT in our DFT code, at the one k-point (¼, ¼, ¼) and at the film's own fixed lattice. r²SCAN found the structures, with the middle of a smooth cutoff at 330 eV in the searches and then at 540 eV. HSE06, DD-PBE0 and HISS are single points at those structures, at 510 eV. DD-PBE0 has 1/ε∞ = 0.307 of exact exchange, by the film's calculated ε∞, and HISS is a double range-separated hybrid. An even number of electrons was relaxed without spin, and then tested for a lower magnetic state in r²SCAN, but in the hybrids only at saddles with a narrow gap. \"HSE06, relaxed\" is no single point, but has each structure converged again in HSE06. At each charge DFT relaxed starting structures about the site, and for a full shell that stayed there a learned potential proposed more. The lowest form at the site was taken, which needn't be the lowest in the cell. Where hops were searched, it then settled, step by step, into any lower minimum that it reaches with its electrons kept, either over less than 0.2 eV or, if that minimum is no hop away, by a way no higher than its lowest hop. Values are for the settled form unless they say otherwise. Only forms with the H on metal were searched, and a hydroxyl beside trapped electrons may lie lower. Further electrons count as the defect's if a metal within 4.2 Å of the H has a good share of them, so their trap may be a new bond beside it. Some starts at −1 moved metals or an O by 1 to 3 Å to make room for one, and how fast such a form arises is unknown. The learned potential followed up only the first round of those starts, and only where that gave a new or lower form. A hop moves an O or H by over 1.5 Å to another site, or changes what an H is bonded to. It keeps any trapped electrons at every minimum and saddle on its way, and in r²SCAN has a barrier back of at least 0.15 eV. Its barrier is r²SCAN's highest saddle over the start, with no zero-point energy or correction for images. Where it has several, those within 0.1 eV of that one were tested too, and some lower ones, as where its prefactor is large. Its rate adds the waiting time over any of them that lengthens the wait by a quarter or more in some method. An untested one may still be the slowest. A rate is along that one way, and counts no time in any minimum but the start. A hop's end may fall further. A single hop may be undone, so these aren't the activation energies of diffusion. Climbing-image nudged elastic bands (NEBs) ran towards the likeliest neighbouring minima. A saddle was sought at each hump, and any that converged was relaxed down both sides, until saddles, or NEBs with no hump, joined the two ends, or a few rounds had run. The lowest hops found are given, with each sort of end in turn. Rates are from harmonic transition-state theory with quantum modes and no thermal expansion, times Skodje and Truhlar's tunnelling factor for a parabolic barrier. A prefactor is one saddle's rate divided by exp(−barrier/kT), so it includes the zero-point energy, which the barrier leaves out. Every method's rate has r²SCAN's prefactor, in which any other mode within 15 cm⁻¹ of zero counts as 15. The modes are the whole cell's, at the lower cutoff. Structures and charges are r²SCAN's. In, Ga and Zn count as bonded to O within 2.65, 2.35 and 2.5 Å, and to H within 2.45, 2.2 and 2.25. A bond to O is broken or made if it passes that by 0.15 Å on both sides. Coordinates are in Å from the O, the vacant site, the H or the middle of two H.", "film's_making": "The film is modelled by 8 cubic, periodic and stoichiometric cells of 168 atoms, with no surface and no hydrogen of their own. A learned potential cooled each from a melt, at 10 K/ps from 1,900 to 700 K, in a swollen box that it then released, which left it less dense, with wider voids. r²SCAN relaxed the cells to zero pressure, though a cube keeps a shear stress of about 1 GPa, and aged them: it put a vacancy (neutral, and +2) or a proton at each O, or a hydride beside each metal atom, relaxed, undid that and relaxed again, and kept any form that was over 0.04 eV lower with no O–O or metal–metal bond. A wider search can still find lower ones. A sputtered or ALD film isn't made so, and its structure may differ.", "known_errors": "At 34 sites r²SCAN's search was repeated with twice the effort and another seed. Of their 50 lowest barriers, 37 stayed within 0.05 eV. The rest moved by a median of 24%, and three several-fold, mostly as the defect began in another form. At the full cutoff and with opposite finite differences, 12 hops' r²SCAN prefactors moved by 0.08 of a decade (root mean square; 20%), but the harmonic approximation itself wasn't tested. Converged again in cells eight times as large, in r²SCAN at the lower cutoff, 61 barriers moved by 0.10 eV (root mean square; 12% of their mean), and most where the defect rearranges the film widely. Nine more had saddles whose filled level lay over r²SCAN's conduction edge or within 0.3 eV of it, and at least four of those ionised. Even with their electrons kept at the defect, the nine fell by 25% on average (17% in HSE06 at those structures), and two by over 75%. At the same structures, 31 r²SCAN barriers differed in VASP by 0.05 eV (root mean square; 6%). Against the RPA at the same structures, 36 barriers of defects with H were on average 12% lower in r²SCAN, and 7 to 8% in HSE06 and DD-PBE0, while HISS's scattered by 12%. For 24 of bare vacancies, the root mean square difference was 5% in HSE06 and DD-PBE0, 10% in r²SCAN and 14% in HISS.", "lab_check": "We found no measured barrier or rate that is known to be this defect's, so these values are unchecked. Models of films' anneals and transistors' drift that were built on like calculations have missed their tests against measurements.", "cell": {"atoms": "In24 Ga24 Zn24 O96", "side_Å": 13.47, "film's_density_g/cm³": 5.24}, "site": "cell 3, site 144 (In2Zn2), an O that was chosen at random, apart from its cell's others", "charges": [{"charge": "+1", "start": {"vacant_O_site_in_the_perfect_film": {"its_metals_(and_how_many_O_each_has)": "Zn at 1.96 Å (3 O), In at 2.12 Å (4 O), In at 2.18 Å (5 O), Zn at 2.22 Å (5 O)", "Bader_charge_e": -1.27, "electron's_potential_energy_over_the_mean_at_O_eV": -0.83}, "hydrogen_is": "H on metal", "hydrogen": [{"nearest_O_Å": 2.749, "its_metals": "Zn at 1.65 Å (3 O), In at 1.83 Å (4 O)", "Bader_charge_e": -0.39}]}, "search": "100 relaxations at neighbouring places, 44 NEBs and 51 saddles", "hops": [{"hop": "from H on metal to a hydroxyl", "saddles_on_the_way": 1, "H_moves_Å": [1.99], "film's_change": {"furthest_move": "In by 0.39 Å", "bonds_broken": "1 In–O"}, "saddle": {"its_unstable_mode_moves_most": "H", "hydrogen": [{"nearest_O_Å": 1.522, "its_metals": "Zn at 1.93 Å (3 O), In at 2.06 Å (3 O)", "Bader_charge_e": -0.02}], "atoms_within_3.5_Å_of_the_moving_H_xyz": "H 0.00 0.00 0.00; O 0.83 0.95 -0.86; Zn -1.88 -0.42 -0.18; In -0.18 -0.71 1.92; Zn 0.11 2.40 0.15; In -0.23 0.75 -2.71; O -2.06 -0.07 -2.04; O -0.27 2.09 2.10; O 1.22 -2.24 2.11; O -3.21 0.80 0.64; O 1.33 0.16 3.16", "imaginary_wavenumber_cm⁻¹": 1112}, "end": {"hydrogen_is": "a hydroxyl", "hydrogen": [{"nearest_O_Å": 0.973, "next_O_Å": 2.63, "between_those_O_Å": 2.83, "nearest_O's_metals": "Zn at 1.97 Å (4 O), In at 2.27 Å (5 O), In at 2.36 Å (6 O)", "Bader_charge_e": 0.58}], "trapped_electrons": {"of_the_highest_filled_level": "In with 3 O has 21% (and gains 0.73 e), Zn with 3 O has 18% (and gains 0.40 e)", "closest_of_those_metals": "In–Zn at 2.59 Å, against 3.71 in the perfect film"}}, "end_over_the_start_eV": {"r²SCAN": -0.39, "HSE06": -0.54, "DD-PBE0": -0.53, "HISS": -0.51, "HSE06, relaxed": -0.53}, "barrier_eV": {"r²SCAN": 0.68, "HSE06": 0.67, "DD-PBE0": 0.73, "HISS": 0.82, "HSE06, relaxed": 0.68}, "barrier's_range_across_methods": {"eV": 0.16, "percent_of_their_mean": 22}, "zero-point_change_eV": -0.08, "rates": {"100 °C": {"prefactor_THz": 290.0, "log10_of_the_rate_per_second": {"r²SCAN": 5.2, "HSE06": 5.5, "DD-PBE0": 4.6, "HISS": 3.4, "HSE06, relaxed": 5.3}, "range_in_decades": 2.1, "H's_rate_over_D's": 3.4}, "250 °C": {"prefactor_THz": 110.0, "log10_of_the_rate_per_second": {"r²SCAN": 7.5, "HSE06": 7.6, "DD-PBE0": 7.0, "HISS": 6.1, "HSE06, relaxed": 7.5}, "range_in_decades": 1.5, "H's_rate_over_D's": 2.2}, "400 °C": {"prefactor_THz": 72.0, "log10_of_the_rate_per_second": {"r²SCAN": 8.7, "HSE06": 8.9, "DD-PBE0": 8.4, "HISS": 7.7, "HSE06, relaxed": 8.8}, "range_in_decades": 1.2, "H's_rate_over_D's": 1.8}}}, {"hop": "H moves among the metals", "saddles_on_the_way": 6, "H_moves_Å": [1.52], "film's_change": {"furthest_move": "In by 3.72 Å", "move_over_0.5_Å": "3 In, 4 Zn, 11 O and 1 Ga", "bonds_broken": "6 In–O, 1 Ga–O and 5 Zn–O", "bonds_made": "5 In–O, 1 Ga–O and 3 Zn–O"}, "saddle": {"its_unstable_mode_moves_most": "In", "hydrogen": [{"nearest_O_Å": 3.02, "its_metals": "In at 1.71 Å (2 O)", "Bader_charge_e": -0.28}], "atoms_within_3.5_Å_of_the_moving_H_xyz": "H 0.00 0.00 0.00; In 1.68 0.02 -0.34; Zn -1.52 1.59 -0.58; O -2.21 0.53 -1.99; O -2.53 1.24 1.14; O 2.66 1.56 0.63; Zn 1.20 2.75 1.07; O -0.63 3.22 0.42; O -2.58 -1.72 1.23; O 3.10 -0.87 -1.36", "imaginary_wavenumber_cm⁻¹": 62}, "end": {"hydrogen_is": "H on metal", "hydrogen": [{"nearest_O_Å": 2.624, "its_metals": "Zn at 1.65 Å (2 O), Zn at 1.83 Å (4 O)", "Bader_charge_e": -0.46}]}, "end_over_the_start_eV": {"r²SCAN": 0.91, "HSE06": 0.82, "DD-PBE0": 0.76, "HISS": 0.64, "HSE06, relaxed": 0.8}, "barrier_eV": {"r²SCAN": 1.57, "HSE06": 1.43, "DD-PBE0": 1.41, "HISS": 1.33, "HSE06, relaxed": 1.42}, "barrier's_range_across_methods": {"eV": 0.24, "percent_of_their_mean": 17}, "zero-point_change_eV": -0.01, "rates": {"100 °C": {"prefactor_THz": 1100.0, "log10_of_the_rate_per_second": {"r²SCAN": -6.2, "HSE06": -4.3, "DD-PBE0": -3.9, "HISS": -2.9, "HSE06, relaxed": -4.1}, "range_in_decades": 3.3, "H's_rate_over_D's": 1.2}, "250 °C": {"prefactor_THz": 1400.0, "log10_of_the_rate_per_second": {"r²SCAN": 0.0, "HSE06": 1.4, "DD-PBE0": 1.6, "HISS": 2.3, "HSE06, relaxed": 1.5}, "range_in_decades": 2.3, "H's_rate_over_D's": 1.1}, "400 °C": {"prefactor_THz": 1500.0, "log10_of_the_rate_per_second": {"r²SCAN": 3.4, "HSE06": 4.5, "DD-PBE0": 4.7, "HISS": 5.2, "HSE06, relaxed": 4.6}, "range_in_decades": 1.8, "H's_rate_over_D's": 1.1}}, "notes": ["Its prefactor is unusually large, as the modes are much softer at the saddle. The harmonic rate may be too high, or another of its saddles may limit it."]}, {"hop": "H moves among the metals", "saddles_on_the_way": 1, "H_moves_Å": [4.38], "film's_change": {"furthest_move": "Zn by 0.95 Å", "move_over_0.5_Å": "2 Zn and 1 In", "bonds_broken": "2 Zn–O"}, "saddle": {"its_unstable_mode_moves_most": "H", "hydrogen": [{"nearest_O_Å": 2.541, "its_metals": "Zn at 1.64 Å (3 O), In at 2.41 Å (4 O)", "Bader_charge_e": -0.42}], "atoms_within_3.5_Å_of_the_moving_H_xyz": "H 0.00 0.00 0.00; Zn -1.44 -0.26 0.74; In 1.02 1.76 1.30; O -0.75 1.21 2.10; O -2.42 0.62 -0.92; O 2.53 0.44 0.88; Zn -1.32 2.00 -1.75; O -2.92 -1.28 1.43; Zn -2.43 -0.57 -2.44", "imaginary_wavenumber_cm⁻¹": 176}, "end": {"hydrogen_is": "H on metal", "hydrogen": [{"nearest_O_Å": 2.873, "its_metals": "Zn at 1.65 Å (2 O), Zn at 1.81 Å (3 O)", "Bader_charge_e": -0.42}]}, "end_over_the_start_eV": {"r²SCAN": 1.42, "HSE06": 1.55, "DD-PBE0": 1.66, "HISS": 1.85, "HSE06, relaxed": 1.55}, "barrier_eV": {"r²SCAN": 1.74, "HSE06": 1.83, "DD-PBE0": 1.9, "HISS": 2.05, "HSE06, relaxed": 1.83}, "barrier's_range_across_methods": {"eV": 0.31, "percent_of_their_mean": 17}, "zero-point_change_eV": -0.08, "rates": {"100 °C": {"prefactor_THz": 320.0, "log10_of_the_rate_per_second": {"r²SCAN": -9.0, "HSE06": -10.2, "DD-PBE0": -11.2, "HISS": -13.2, "HSE06, relaxed": -10.2}, "range_in_decades": 4.2, "H's_rate_over_D's": 1.5}, "250 °C": {"prefactor_THz": 220.0, "log10_of_the_rate_per_second": {"r²SCAN": -2.4, "HSE06": -3.3, "DD-PBE0": -4.0, "HISS": -5.4, "HSE06, relaxed": -3.3}, "range_in_decades": 3.0, "H's_rate_over_D's": 1.3}, "400 °C": {"prefactor_THz": 190.0, "log10_of_the_rate_per_second": {"r²SCAN": 1.3, "HSE06": 0.6, "DD-PBE0": 0.0, "HISS": -1.1, "HSE06, relaxed": 0.6}, "range_in_decades": 2.4, "H's_rate_over_D's": 1.3}}}]}], "note_on_the_runs": "A run of rough relaxations has up to four, with the time of all and the steps of the longest.", "run_times": ["rough r²SCAN relaxations of a search, in our DFT code, 45 runs (168 atoms): 356 to 818 s each on 8 vCPUs (AMD EPYC, Intel Xeon).", "rough r²SCAN bands, with their saddles and descents, in our DFT code, 44 runs (168 atoms): 164 to 2,087 s each on 8 vCPUs (AMD EPYC, Intel Xeon).", "r²SCAN saddle search and single point, in our DFT code, 3 runs (168 atoms): 262 to 353 s each on 8 vCPUs (AMD EPYC, Intel Xeon).", "single points in HSE06, DD-PBE0, HISS, with the search for lower states, in our DFT code, 3 runs (168 atoms): 49 to 100 s each on one H100.", "HSE06 saddle search and single point, in our DFT code (168 atoms): 37 s on one H100.", "r²SCAN relaxation and single point, in our DFT code, 3 runs (168 atoms): 247 to 340 s each on 8 vCPUs (AMD EPYC).", "HSE06 relaxation and single point, in our DFT code (168 atoms): 27 s on one H100.", "the whole cell's rough r²SCAN force constants, by finite differences, in our DFT code, 3 runs (168 atoms): 182 to 232 s each on one H200.", "the whole cell's rough r²SCAN force constants, by finite differences, in our DFT code, 2 runs (168 atoms): 208 to 214 s each on one H100.", "single points in HSE06, DD-PBE0, HISS, with the search for lower states, in our DFT code, 3 runs (168 atoms): 40 to 57 s each on one H200.", "HSE06 saddle search and single point, in our DFT code, 2 runs (168 atoms): 34 to 42 s each on one H200.", "HSE06 relaxation and single point, in our DFT code, 2 runs (168 atoms): 25 to 30 s each on one H200.", "single points in r²SCAN, HSE06, DD-PBE0, HISS, with the search for lower states, in our DFT code, 2 runs (168 atoms): 43 to 49 s each on one H100."]}